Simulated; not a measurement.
{"material": "amorphous As₁₂Ge₁₀Te₇₈", "family": "chalcogenide glasses", "design": {"Ge": 10, "As": 12, "Sb": 0, "Si": 0, "Ga": 0, "chalcogens": {"Te": 100}}, "nominal_atomic_percent": {"As": 12, "Ge": 10, "Te": 78.0}, "method": "One small cell of this glass, which a learned potential quenched from the melt. r²SCAN-D3 in the DFT code relaxed the atoms without spin, in a cell whose volume the potential had set, and HSE06 was run on the result. A gap lies between a cell's highest filled and lowest empty levels at Γ. The gap without tail states leaves about four orbitals per hundred atoms out of each band. The formation energy is from the elements' crystals, with no correction. The quench is many orders of magnitude faster than any real melt's, and the glass has no hydrogen or pores, so a deposited film may be denser or lighter. This composition may crystallise or unmix when it is really melted. In tests r²SCAN-D3 lowered the potential's resting cells by 20 to 75 meV/atom, so the potential's structures are approximate.", "check_against_measurements": "None of these values has been checked against measurements.", "atoms_in_the_cell": {"As": 10, "Ge": 8, "Te": 64}, "shows_crystalline_order": false, "formation_energy_ev_per_atom": 0.09, "r2scan_gap_ev": 0.7, "r2scan_gap_without_tail_states_ev": 1.043, "hse06_gap_ev": 1.034, "hse06_gap_without_tail_states_ev": 1.384, "relaxation": {"converged": true, "steps": 29, "energy_change_ev": -3.935, "largest_force_left_ev_per_angstrom": 0.046}, "structure_from_the_learned_potential": {"cubic_cell_side_angstrom": 14.224, "positions_angstrom": {"As": [[5.317, 2.199, 14.204], [7.181, 5.238, 13.889], [9.856, 7.709, 4.953], [13.893, 3.305, 9.493], [2.132, 7.879, 13.738], [3.395, 8.496, 7.045], [12.186, 1.788, 5.142], [10.888, 4.803, 7.0], [8.758, 3.481, 12.975], [7.074, 1.673, 12.493]], "Ge": [[1.885, 8.986, 10.548], [14.212, 1.095, 8.425], [6.582, 10.598, 6.166], [13.194, 12.222, 4.188], [12.806, 14.07, 11.299], [6.022, 7.935, 3.955], [10.178, 7.399, 12.206], [2.871, 5.536, 9.458]], "Te": [[13.043, 8.632, 2.813], [10.502, 8.997, 1.499], [13.703, 0.441, 3.496], [14.01, 7.418, 7.06], [0.003, 5.191, 1.485], [7.698, 7.999, 11.729], [10.639, 11.898, 4.582], [8.448, 11.688, 7.602], [1.846, 7.217, 3.183], [8.089, 6.165, 3.778], [2.857, 10.551, 8.741], [2.59, 13.33, 0.744], [1.119, 10.111, 12.747], [3.79, 7.502, 11.597], [4.003, 1.296, 3.985], [9.597, 0.942, 1.716], [11.944, 0.324, 7.363], [5.149, 13.957, 9.457], [0.02, 10.996, 2.123], [6.02, 8.282, 7.289], [10.425, 6.389, 0.376], [5.1, 4.374, 6.43], [2.537, 5.465, 6.626], [0.175, 6.231, 13.081], [4.886, 4.418, 12.788], [10.05, 11.388, 12.362], [4.47, 12.056, 5.709], [12.399, 3.161, 0.88], [7.784, 9.502, 14.115], [11.17, 5.637, 10.586], [4.178, 10.523, 1.168], [8.715, 4.361, 10.489], [0.204, 11.446, 6.332], [5.328, 11.243, 12.884], [11.83, 9.362, 11.748], [12.424, 9.731, 7.135], [12.35, 2.411, 11.398], [0.78, 13.475, 10.066], [0.106, 7.114, 9.853], [8.22, 1.755, 8.114], [12.917, 13.335, 13.769], [5.672, 13.978, 2.306], [7.824, 0.546, 3.901], [0.658, 1.029, 14.223], [10.531, 3.74, 2.92], [5.519, 7.96, 1.166], [6.794, 11.79, 9.911], [7.541, 10.147, 3.823], [1.793, 1.502, 6.628], [5.441, 4.572, 9.144], [9.421, 6.953, 7.433], [10.811, 12.922, 10.116], [11.876, 5.813, 4.7], [10.179, 12.066, 1.873], [8.93, 3.31, 5.957], [3.851, 13.589, 12.45], [6.116, 0.382, 6.806], [6.729, 3.649, 1.739], [2.015, 3.303, 10.648], [3.261, 9.563, 4.563], [2.52, 2.995, 2.38], [8.137, 13.873, 13.764], [0.018, 3.447, 5.665], [3.978, 5.45, 2.749]]}}, "structure_relaxed_by_dft": {"cubic_cell_side_angstrom": 14.224, "positions_angstrom": {"As": [[5.153, 2.137, 0.223], [7.306, 4.987, 13.985], [9.352, 8.303, 4.364], [14.22, 3.206, 9.785], [2.558, 7.158, 13.568], [3.071, 8.653, 6.984], [12.324, 1.775, 5.03], [10.277, 5.419, 6.861], [8.781, 3.06, 13.388], [6.938, 1.477, 12.825]], "Ge": [[1.371, 8.974, 10.553], [14.206, 1.025, 8.573], [6.564, 10.788, 6.333], [13.329, 12.073, 4.134], [12.553, 14.105, 11.457], [5.529, 8.019, 4.298], [10.201, 7.401, 11.586], [3.373, 5.024, 9.694]], "Te": [[12.924, 8.458, 2.761], [10.533, 8.616, 1.299], [13.736, 0.248, 3.361], [13.86, 7.756, 6.771], [0.145, 5.268, 1.466], [7.677, 7.987, 11.187], [10.807, 11.513, 4.572], [8.626, 11.852, 7.46], [1.826, 7.221, 3.342], [7.809, 6.28, 3.749], [2.764, 10.476, 8.824], [2.555, 13.43, 0.834], [2.275, 9.789, 13.409], [3.537, 7.341, 11.081], [3.875, 1.243, 3.966], [9.765, 0.57, 2.122], [11.883, 0.594, 7.326], [5.756, 14.202, 9.707], [0.036, 10.727, 2.089], [5.787, 8.295, 7.091], [10.659, 6.306, 13.913], [5.136, 4.848, 6.492], [2.463, 5.354, 7.289], [0.044, 6.549, 13.131], [5.025, 4.373, 12.818], [10.389, 11.289, 12.394], [4.525, 12.332, 5.814], [12.652, 3.044, 1.462], [7.708, 9.279, 13.623], [10.994, 5.2, 10.384], [4.111, 10.162, 1.274], [8.945, 3.404, 10.78], [0.311, 11.826, 6.395], [5.649, 11.989, 12.646], [11.869, 9.34, 10.994], [12.57, 10.146, 7.257], [12.833, 2.462, 11.877], [0.343, 13.198, 10.101], [14.054, 6.981, 9.462], [8.738, 1.501, 7.325], [12.806, 13.418, 13.936], [5.541, 14.097, 2.163], [7.753, 0.361, 3.948], [0.686, 1.067, 13.861], [10.455, 4.354, 2.582], [5.671, 7.954, 0.861], [7.028, 11.663, 9.736], [7.342, 10.071, 3.867], [1.774, 1.279, 6.759], [5.864, 4.536, 9.25], [9.448, 7.923, 7.073], [10.198, 13.353, 10.586], [11.824, 5.636, 4.673], [10.271, 12.029, 1.931], [8.305, 4.007, 5.794], [3.526, 13.685, 12.439], [5.966, 0.901, 7.172], [6.661, 3.539, 1.881], [2.347, 2.981, 10.927], [3.271, 10.033, 4.689], [2.535, 3.128, 2.406], [7.753, 13.472, 14.014], [0.091, 3.314, 5.835], [3.967, 5.469, 3.065]]}}, "run_times": ["a learned potential's quench at 0.5 K/ps in LAMMPS, 4 melts to a run, 4 runs (400 atoms): 5,175 to 5,697 s each on 4 vCPUs (AMD EPYC).", "a learned potential's quench of 6 small cells in LAMMPS (81 atoms): 229 s on 4 vCPUs (AMD EPYC).", "r²SCAN-D3 relaxation, 6 runs (81 to 82 atoms): 237 to 397 s each on 16 vCPUs (AMD EPYC).", "r²SCAN-D3 single point, 6 runs (81 to 82 atoms): 14 to 18 s each on 16 vCPUs (AMD EPYC).", "HSE06 single point, 6 runs (81 to 82 atoms): 42 to 81 s each on 16 vCPUs (AMD EPYC, Intel Xeon)."]}